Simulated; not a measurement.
{"material": "Pm-3m LuMg(110) on Pnma Ca₃SiO(001)", "family": "metals on semiconductors and insulators", "design": {"substrate": "Ca3SiO", "film": "LuMg", "fit": 1}, "method": "One abrupt interface between two stoichiometric slabs in vacuum, at 0 K, with the film strained to the substrate. Indices are on the axes of each space group's standard setting. Each crystal was relaxed beforehand in r²SCAN+rVV10 in VASP. The learned potential PET-MAD ranked its faces and endings, and with D3 chose the arrangement, and but for magnetic metals and some other magnets set the film's thinning and inner displacements and each slab's far face, which DFT holds as they are. r²SCAN+rVV10 in our DFT code (PAW, 480 eV, dipole correction) relaxed up to 6 Å on each side of the interface, and the same atoms of each slab alone, for up to three pairs of endings. The values are those of the pair with the highest work of separation less the cost of its two cuts, which is the potential's less what the bare slabs gain in DFT. Band edges are those of the unstrained bulk crystals in HSE06, plus any spin–orbit shift from r²SCAN in VASP, lined up by the atoms' potentials in each slab's middle, and followed to the interface along any field there.", "check_against_measurements": {"summary": "The barriers were compared with published measurements on 249 pairs, whatever face was measured and with a pair's two barriers related by its measured gap, and were 0.45 eV off for electrons and 0.53 for holes (root mean square), with the largest misses on wide gaps. Their differences between two substrates under one metal beat predicting none, though for electrons only narrowly without the gaps of over 5 eV, but those between two metals on one substrate didn't: they were 0.44 eV off against 0.38, though 70% of those measured at 0.2 eV or more had the right sign. The works were compared with those of 62 pairs, mostly from liquid drops on ceramics or glass and then raised by 28% (the median by which the solid metals' calculated surface energies exceed their liquids' measured surface tensions), and were 0.76 J/m² too high on average, most of all on nitrides, SiC and diamond, and their differences were worse than predicting none (1.04 against 0.54 J/m²). The dipole is unchecked. Where two metals' barriers were calculated to differ by 0.65 eV or more, the measured difference was typically a third of that, so a ranking of metals is the calculation's, and may not hold in real contacts. The 25 electron barriers that were calculated at 0.6 eV or less, with 1.5 eV or more for holes, were 0.5 eV too low on average. About a fifth of the library was added after this comparison: most of its magnets, ordered alloys and semimetals, every crystal of over 24 atoms, and those with Pr, Nd or a noble gas. Eleven electron barriers with those metals, seven of them Cr's, were then 0.77 eV off, or 0.43 without Cr on BN, which was 2.2 eV too low. Three more were stopped unfinished.", "properties": {"electron barrier": {"bar": "missed, with an error in a change of substrate of 0.63 eV, against a bar of 0.40 and 1.31 for predicting no change", "least_change_taken_as_resolved": "0.65 eV"}, "hole barrier": {"bar": "missed, with an error in a change of substrate of 0.80 eV, against a bar of 0.40 and 1.71 for predicting no change", "least_change_taken_as_resolved": "0.8 eV"}}, "failed": {"a barrier's change between two metals on one substrate": "an error of 0.44 eV, against a bar of 0.40 and 0.38 for predicting no change", "work of separation": "an error in a change of 1.04 J/m², against a bar of 0.45 and 0.54 for predicting no change"}}, "known_limit": "Against measurements of liquid metals on crystals with a gap, this method's works of separation did worse than predicting no change. They are those of ideal, clean faces, and can be many times the measured ones, above all on diamond, SiC and nitrides. Where our DFT code holds a lanthanide's 4f shell in the core, it uses pslibrary's PAW files with an added f projector. That projector was set by agreement with VASP, so a repeat in VASP isn't wholly independent.", "warnings": ["The 4f electrons of Lu are held in the core, as for a trivalent atom, by pslibrary's PAW files with an added f projector that was set by agreement with VASP.", "Nothing tests how far the two crystals would react in time, or whether this interface could be grown. Other faces, endings or oxygen contents can give very different values."], "caution": "Some of these results are doubtful; see the notes after them.", "substrate": {"formula": "Ca3SiO", "space_group": "Pnma", "lattice_lengths_A": [6.632, 9.374, 6.652], "face": "(001)", "cells_in_the_ending": 1, "outer_planes_before_relaxing": "Ca₂, CaSi₂O₂ at 1.6 Å, Ca at 1.8 Å (the cut goes through a plane of Ca₄, and leaves it partly filled, with Ca₂)", "on_the_relaxed_bare_face": "each element's outermost atom lies at a depth of 0.0 Å for Ca, 1.2 Å for O and 1.4 Å for Si", "hse06_gap_eV": 0.55, "r2scan_rvv10_gap_without_spin_orbit_coupling_eV": 0.27, "spin_orbit_coupling_included": false, "bare_ionisation_energy_eV": 1.96, "bare_electron_affinity_eV": 1.41}, "film": {"formula": "LuMg", "space_group": "Pm-3m", "lattice_lengths_A": [3.71, 3.71, 3.71], "face": "(110)", "cells_in_the_ending": 1, "outer_planes_before_relaxing": "LuMg, LuMg at 2.6 Å", "on_the_relaxed_bare_face": "each element's outermost atom lies at a depth of 0.0 Å for Mg and 0.2 Å for Lu", "note": "The lattice lengths are the unstrained crystal's, and the bare levels the strained film's.", "bare_work_function_eV": 3.77}, "fit": "3 cells of LuMg(110) on 1 of Ca₃SiO(001), with [1-11] along [100], in 62.2 Å² and 100 atoms; the film is strained by +3.2% and +3.2% in the plane and −1.4% along its normal", "values": {"electron_barrier_eV": 0.75, "hole_barrier_eV": -0.2, "work_of_separation_J_per_m2": 0.91, "shortest_distance_across_A": 2.97, "interface_dipole_eV": 1.62}, "standard_errors": {"electron_barrier_eV": 0.2, "hole_barrier_eV": 0.2, "interface_dipole_eV": 0.2}, "definitions": {"electron_barrier_eV": "The substrate's conduction edge less the Fermi level.", "hole_barrier_eV": "The Fermi level less the substrate's valence edge.", "work_of_separation_J_per_m2": "The energy to part the interface into two relaxed slabs, with the film still strained.", "shortest_distance_across_A": "The shortest distance between an atom of the substrate and one of the film.", "interface_dipole_eV": "How far joining raises the film's levels against the substrate's, from where a common vacuum level puts them.", "standard_errors": "Rough allowances for tied endings, a field in a slab, charge in r²SCAN's bands or a semimetal's gap on the k-mesh. They aren't statistical, and leave out the method's own error."}, "search": ["the learned potential PET-MAD, with D3's dispersion, relaxed 32 placings of 3 pairs of endings, and has a work of separation of 0.98 J/m² for this one", "Ca₃SiO ends, before relaxing and in one cell of its face, in Ca₂, CaSi₂O₂ at 1.6 Å, Ca at 1.8 Å (the cut goes through a plane of Ca₄, and leaves it partly filled, with Ca₂)", "LuMg ends, before relaxing and in one cell of its face, in LuMg, LuMg at 2.6 Å"], "other_endings": ["in the same DFT with Ca₃SiO ending in Ca₂, CaSi₂O₂ at 1.7 Å, Ca at 1.9 Å (the cut goes through a plane of Ca₄, and leaves it partly filled, with Ca₂), which ranks 0.03 J/m² behind: electron barrier 0.74 eV, hole barrier −0.19 eV, dipole +1.61 eV and work of separation 0.90 J/m², with a bare ionisation energy of 1.97 eV for Ca₃SiO and Lu–Si nearest across (its joined cell's furthest atom, of Lu, moved 0.83 Å; less sure, for charge in r²SCAN's own bands and a negative barrier)", "in the same DFT with Ca₃SiO ending in Ca₂, CaSi₂O₂ at 1.7 Å, Ca at 1.9 Å (the cut goes through a plane of Ca₄, and leaves it partly filled, with Ca₂), which ranks 0.04 J/m² behind: electron barrier 0.40 eV, hole barrier 0.15 eV, dipole +2.02 eV and work of separation 0.90 J/m², with a bare ionisation energy of 1.91 eV for Ca₃SiO and Mg–Ca nearest across (its joined cell's furthest atom, of Si, moved 0.74 Å; less sure, for charge in r²SCAN's own bands)", "another pair of endings ties with the first, in this ranking or in the potential's alone, so its values could have come first"], "bonding": "shortest distance across 2.97 Å (Lu–Si, the film's atom first); contacts within 1.17 times their covalent radii and 0.7 Å of both atoms' shortest: Lu–Si 1.6 per nm² at 2.97 Å, Mg–Ca 8.0 per nm² at 3.02–3.69 Å, Lu–Ca 6.4 per nm² at 3.36–4.14 Å", "structure": {"cell_A": [[6.632, 0.0, 0.0], [0.0, 9.374, 0.0], [0.0, 0.0, 50.4]], "symbols": "Ca Ca Ca Si O O Si Ca Ca Ca Ca Ca Ca Si O O Si Ca Ca Ca Ca Ca Ca Si O O Si Ca Ca Ca Ca Ca Ca Si O O Si Ca Ca Ca Ca Ca Ca Si O O Si Ca Ca Ca Ca Ca Ca Si O O Si Ca Ca Ca Ca Ca Ca Si O O Si Ca Ca Ca Lu Mg Lu Mg Lu Mg Lu Mg Lu Mg Lu Mg Lu Mg Lu Mg Lu Mg Lu Mg Lu Mg Lu Mg Lu Mg Lu Mg Lu Mg", "substrate_atoms": 70, "positions_from_the_learned_potential_A": [[1.15, 0.0, 7.61], [1.15, 4.69, 7.61], [3.47, 7.03, 8.68], [0.1, 2.34, 8.98], [3.13, 4.71, 8.81], [3.13, 9.35, 8.81], [0.13, 7.03, 9.05], [3.38, 2.34, 8.86], [5.11, 9.33, 10.27], [5.11, 4.73, 10.27], [1.83, 9.25, 10.7], [1.83, 4.8, 10.7], [6.63, 2.34, 12.0], [3.39, 7.03, 12.16], [0.0, 4.67, 12.17], [0.0, 0.01, 12.17], [3.33, 2.35, 12.15], [6.56, 7.03, 12.3], [4.93, 0.16, 13.76], [4.93, 4.53, 13.76], [1.61, 0.16, 13.85], [1.61, 4.53, 13.85], [3.31, 7.03, 15.25], [6.62, 2.34, 15.46], [3.32, 4.69, 15.46], [3.32, 0.0, 15.46], [0.02, 7.03, 15.47], [3.32, 2.34, 15.68], [5.02, 9.22, 17.08], [5.02, 4.84, 17.08], [1.7, 9.22, 17.17], [1.7, 4.84, 17.17], [0.0, 2.34, 18.57], [3.33, 7.03, 18.79], [0.0, 4.69, 18.79], [0.0, 0.0, 18.79], [3.3, 2.34, 18.79], [6.63, 7.03, 19.01], [4.93, 0.16, 20.41], [4.93, 4.53, 20.41], [1.61, 0.16, 20.5], [1.61, 4.53, 20.5], [3.31, 7.03, 21.9], [6.62, 2.34, 22.11], [3.32, 4.69, 22.12], [3.32, 0.0, 22.12], [0.02, 7.03, 22.12], [3.32, 2.34, 22.33], [5.02, 9.22, 23.74], [5.02, 4.84, 23.74], [1.7, 9.22, 23.82], [1.7, 4.84, 23.82], [0.13, 2.34, 25.28], [3.32, 7.03, 25.44], [6.62, 4.72, 25.41], [6.62, 9.34, 25.43], [3.24, 2.33, 25.32], [6.57, 7.03, 25.7], [4.77, 0.25, 26.91], [4.74, 4.43, 26.86], [1.55, 0.01, 27.33], [1.53, 4.69, 27.34], [3.28, 7.04, 28.95], [6.55, 2.35, 28.41], [3.42, 4.64, 28.64], [3.44, 0.05, 28.72], [0.06, 7.01, 28.94], [2.91, 2.34, 29.19], [5.41, 0.18, 30.0], [5.32, 4.53, 29.9], [4.5, 3.22, 42.6], [1.19, 3.22, 42.79], [0.08, 1.65, 40.24], [5.61, 4.78, 40.14], [4.5, 3.22, 37.63], [1.18, 3.22, 37.63], [0.22, 1.77, 35.1], [5.73, 4.95, 34.85], [4.5, 2.94, 32.77], [1.19, 3.18, 32.25], [0.08, 6.34, 42.6], [3.4, 6.34, 42.79], [2.29, 4.78, 40.24], [1.19, 7.9, 40.14], [0.07, 6.34, 37.63], [3.39, 6.34, 37.63], [2.36, 4.74, 34.96], [1.08, 7.85, 34.96], [0.48, 6.59, 31.86], [3.78, 6.36, 32.48], [2.29, 0.09, 42.6], [5.61, 0.09, 42.79], [4.5, 7.9, 40.24], [3.4, 1.65, 40.14], [2.28, 0.09, 37.63], [5.6, 0.09, 37.63], [4.35, 7.87, 35.2], [3.47, 1.55, 35.2], [2.41, 0.11, 32.53], [5.73, 9.32, 32.98]], "relaxed_positions_A": [[1.15, 0.0, 7.61], [1.15, 4.69, 7.61], [3.47, 7.03, 8.68], [0.1, 2.34, 8.98], [3.13, 4.71, 8.81], [3.13, 9.35, 8.81], [0.13, 7.03, 9.05], [3.38, 2.34, 8.86], [5.11, 9.33, 10.27], [5.11, 4.73, 10.27], [1.83, 9.25, 10.7], [1.83, 4.8, 10.7], [6.63, 2.34, 12.0], [3.39, 7.03, 12.16], [0.0, 4.67, 12.17], [0.0, 0.01, 12.17], [3.33, 2.35, 12.15], [6.56, 7.03, 12.3], [4.93, 0.16, 13.76], [4.93, 4.53, 13.76], [1.61, 0.16, 13.85], [1.61, 4.53, 13.85], [3.31, 7.03, 15.25], [6.62, 2.34, 15.46], [3.32, 4.69, 15.46], [3.32, 0.0, 15.46], [0.02, 7.03, 15.47], [3.32, 2.34, 15.68], [5.02, 9.22, 17.08], [5.02, 4.84, 17.08], [1.7, 9.22, 17.17], [1.7, 4.84, 17.17], [0.0, 2.34, 18.57], [3.33, 7.03, 18.79], [0.0, 4.69, 18.79], [0.0, 0.0, 18.79], [3.3, 2.34, 18.79], [6.63, 7.03, 19.01], [4.93, 0.16, 20.41], [4.93, 4.53, 20.41], [1.61, 0.16, 20.5], [1.61, 4.53, 20.5], [3.31, 7.03, 21.9], [6.62, 2.34, 22.11], [3.32, 4.69, 22.12], [3.32, 0.0, 22.12], [0.02, 7.03, 22.12], [3.32, 2.34, 22.33], [5.02, 9.22, 23.74], [5.02, 4.84, 23.74], [1.7, 9.22, 23.82], [1.7, 4.84, 23.82], [0.1, 2.34, 25.29], [3.3, 7.03, 25.47], [6.62, 4.71, 25.43], [6.62, 9.34, 25.45], [3.24, 2.32, 25.37], [6.59, 7.03, 25.65], [4.76, 0.17, 26.91], [4.73, 4.48, 26.84], [1.54, 0.01, 27.33], [1.53, 4.67, 27.33], [3.23, 7.03, 28.93], [6.51, 2.35, 28.5], [3.42, 4.65, 28.64], [3.44, 0.02, 28.72], [0.06, 7.02, 28.95], [2.99, 2.33, 29.08], [5.36, 0.13, 30.02], [5.29, 4.58, 29.9], [4.51, 3.23, 42.64], [1.19, 3.23, 42.83], [0.08, 1.67, 40.28], [5.62, 4.79, 40.18], [4.5, 3.24, 37.67], [1.18, 3.24, 37.67], [0.27, 1.8, 35.11], [5.73, 4.98, 34.87], [4.54, 2.95, 32.74], [1.2, 3.17, 32.17], [0.09, 6.36, 42.64], [3.4, 6.36, 42.83], [2.29, 4.79, 40.28], [1.19, 7.92, 40.18], [0.08, 6.36, 37.67], [3.4, 6.36, 37.67], [2.41, 4.74, 34.97], [1.06, 7.85, 34.99], [0.52, 6.59, 31.84], [3.81, 6.39, 32.48], [2.3, 0.11, 42.64], [5.62, 0.11, 42.83], [4.5, 7.92, 40.28], [3.4, 1.67, 40.18], [2.29, 0.11, 37.67], [5.61, 0.11, 37.67], [4.31, 7.89, 35.24], [3.51, 1.57, 35.22], [2.43, 0.13, 32.55], [5.75, 9.32, 33.01]], "largest_force_eV_per_A": 0.019}, "notes_on_the_results": {"warnings": ["Ca₃SiO's bare levels, and so the dipole, are those of its partly filled plane, and may be far from a real surface's. So may the line-up, where the crystals hardly bond.", "The Fermi level has reached r²SCAN's own valence band, whose carriers hold it back, so the barriers are less sure. The edges are read just behind the relaxed atoms.", "A negative barrier's size isn't reliable, since the edges were corrected after the charge had settled, and the k-mesh misses the band's extremum. It means that there is little or no barrier, and that the other is about the gap."]}, "run_times": ["structure search with the learned potential PET-MAD and D3 (100 atoms): 246 s on 16 vCPUs (AMD EPYC).", "r²SCAN+rVV10 potentials and edges of a bulk crystal in our DFT code (20 atoms): 6 s on 16 vCPUs (AMD EPYC).", "HSE06 band edges of a bulk crystal in our DFT code (20 atoms): 9 s on 60 vCPUs (AMD EPYC).", "r²SCAN+rVV10 relaxation of a slab in our DFT code, 7 runs (30 to 100 atoms): 68 to 1,747 s each on 16 vCPUs (AMD EPYC, Intel Xeon).", "r²SCAN+rVV10 single point of a slab in our DFT code, 7 runs (30 to 100 atoms): 83 to 2,291 s each on 16 vCPUs (AMD EPYC, Intel Xeon)."]}